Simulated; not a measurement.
{"formula": "Sc3RhPd2", "space_group": "P4/mmm", "property": "Bader charges", "method": {"name": "r²SCAN, with Bader's analysis of the density", "program": "our DFT code", "known_error": "In our tests on over 100 crystals, our DFT code's and VASP's mean charges of an element differed by 0.01 e in the median, and by about 0.3 e at most, in perchlorates, where our DFT code's match a calculation with all the electrons."}, "notes": ["A Bader charge is not an oxidation state: in a salt it's usually smaller, and in an alloy it also counts how the atoms share the space.", "Our own script averages the atoms' charges, and gives any maximum of the density on a bond between two like atoms of a non-metal or metalloid to those atoms.", "Electrons between the atoms, as in an electride, count as an atom's unless the density has a maximum there."], "structure": {"cell": {"a": 3.243, "c": 9.936}, "sites": [["Sc", "1a", 0, 0, 0], ["Sc", "2g", 0, 0, 0.3387], ["Rh", "1d", 0.5, 0.5, 0.5], ["Pd", "2h", 0.5, 0.5, 0.1684]], "relaxed_in": "r²SCAN", "starting_structure": "a guess, made by putting other elements into another crystal's structure, and relaxing or resizing it with learned potentials"}, "values": {"mean_charges_e": {"Sc": 1.59, "Rh": -1.68, "Pd": -1.54}, "mean_basin_volumes_Å3": {"Sc": 10.6, "Rh": 24.1, "Pd": 24.3}}, "ground_state": {"method": "r²SCAN", "program": "our DFT code", "energy_above_hull_meV_per_atom": 5, "magnetic_order": "none"}, "run_times": {"this_property": ["Our DFT code, r²SCAN single point with Bader charges (6 atoms, 864 k-points): 13 s on 4 vCPUs (AMD EPYC)."]}}